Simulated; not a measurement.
{"formula": "Sc4Ir3Pd", "space_group": "P4/mmm", "property": "Bader charges", "method": {"name": "r²SCAN, with Bader's analysis of the density", "program": "our DFT code", "known_error": "In our tests on over 100 crystals, our DFT code's and VASP's mean charges of an element differed by 0.01 e in the median, and by about 0.3 e at most, in perchlorates, where our DFT code's match a calculation with all the electrons."}, "notes": ["A Bader charge is not an oxidation state: in a salt it's usually smaller, and in an alloy it also counts how the atoms share the space.", "Our own script averages the atoms' charges, and gives any maximum of the density on a bond between two like atoms of a non-metal or metalloid to those atoms.", "Electrons between the atoms, as in an electride, count as an atom's unless the density has a maximum there.", "The values leave out spin–orbit coupling."], "values": {"mean_charges_e": {"Sc": 1.62, "Ir": -1.71, "Pd": -1.34}, "mean_basin_volumes_Å3": {"Sc": 9.8, "Ir": 24.2, "Pd": 23.4}}, "structure": {"cell": {"a": 3.157, "c": 13.561}, "sites": [["Sc", "2g", 0, 0, 0.1222], ["Sc", "2g", 0, 0, 0.3677], ["Ir", "1c", 0.5, 0.5, 0], ["Ir", "2h", 0.5, 0.5, 0.2474], ["Pd", "1d", 0.5, 0.5, 0.5]], "relaxed_in": "r²SCAN", "starting_structure": "a guess, made by putting other elements into another crystal's structure, and relaxing or resizing it with learned potentials"}, "ground_state": {"method": "r²SCAN", "program": "our DFT code", "energy_above_hull_meV_per_atom": 5, "magnetic_order": "none"}, "run_times": {"this_property": ["Our DFT code, r²SCAN single point with Bader charges (8 atoms, 676 k-points): 21 s on 4 vCPUs (AMD EPYC)."]}}